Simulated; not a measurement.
{"film": "amorphous In–Ga oxide (In:Ga = 3:1)", "defect": "one H in an oxygen vacancy", "series": "Single H atoms in oxygen vacancies in amorphous In–Ga oxide (In:Ga = 3:1), from site to site", "method": "Plane-wave PAW DFT in our DFT code, at the one k-point (¼, ¼, ¼) and at the film's own fixed lattice. r²SCAN found the structures, with the middle of a smooth cutoff at 330 eV in the searches and then at 540 eV. HSE06, DD-PBE0 and HISS are single points at those structures, at 510 eV. DD-PBE0 has 1/ε∞ = 0.255 of exact exchange, by the film's calculated ε∞, and HISS is a double range-separated hybrid. An even number of electrons was relaxed without spin, and then tested for a lower magnetic state in r²SCAN, but in the hybrids only at saddles with a narrow gap. \"HSE06, relaxed\" is no single point, but has each structure converged again in HSE06. At each charge DFT relaxed starting structures about the site, and for a full shell that stayed there a learned potential proposed more. The lowest form at the site was taken, which needn't be the lowest in the cell. Where hops were searched, it then settled, step by step, into any lower minimum that it reaches with its electrons kept, either over less than 0.2 eV or, if that minimum is no hop away, by a way no higher than its lowest hop. Values are for the settled form unless they say otherwise. Only forms with the H on metal were searched, and a hydroxyl beside trapped electrons may lie lower. Further electrons count as the defect's if a metal within 4.2 Å of the H has a good share of them, so their trap may be a new bond beside it. Some starts at −1 moved metals or an O by 1 to 3 Å to make room for one, and how fast such a form arises is unknown. The learned potential followed up only the first round of those starts, and only where that gave a new or lower form. A hop moves an O or H by over 1.5 Å to another site, or changes what an H is bonded to. It keeps any trapped electrons at every minimum and saddle on its way, and in r²SCAN has a barrier back of at least 0.15 eV. Its barrier is r²SCAN's highest saddle over the start, with no zero-point energy or correction for images. Where it has several, those within 0.1 eV of that one were tested too, and some lower ones, as where its prefactor is large. Its rate adds the waiting time over any of them that lengthens the wait by a quarter or more in some method. An untested one may still be the slowest. A rate is along that one way, and counts no time in any minimum but the start. A hop's end may fall further. A single hop may be undone, so these aren't the activation energies of diffusion. Climbing-image nudged elastic bands (NEBs) ran towards the likeliest neighbouring minima. A saddle was sought at each hump, and any that converged was relaxed down both sides, until saddles, or NEBs with no hump, joined the two ends, or a few rounds had run. The lowest hops found are given, with each sort of end in turn. Rates are from harmonic transition-state theory with quantum modes and no thermal expansion, times Skodje and Truhlar's tunnelling factor for a parabolic barrier. A prefactor is one saddle's rate divided by exp(−barrier/kT), so it includes the zero-point energy, which the barrier leaves out. Every method's rate has r²SCAN's prefactor, in which any other mode within 15 cm⁻¹ of zero counts as 15. The modes are the whole cell's, at the lower cutoff. Structures and charges are r²SCAN's. In, Ga and Zn count as bonded to O within 2.65, 2.35 and 2.5 Å, and to H within 2.45, 2.2 and 2.25. A bond to O is broken or made if it passes that by 0.15 Å on both sides. Coordinates are in Å from the O, the vacant site, the H or the middle of two H.", "film's_making": "The film is modelled by 8 cubic, periodic and stoichiometric cells of 180 atoms, with no surface and no hydrogen of their own. A learned potential cooled each from a melt, at 10 K/ps from 1,900 to 700 K, at no pressure. r²SCAN relaxed the cells to zero pressure, though a cube keeps a shear stress of about 1 GPa, and aged them: it put a vacancy (neutral, and +2) or a proton at each O, or a hydride beside each metal atom, relaxed, undid that and relaxed again, and kept any form that was over 0.04 eV lower with no O–O or metal–metal bond. A wider search can still find lower ones. A sputtered or ALD film isn't made so, and its structure may differ.", "known_errors": "At 34 sites r²SCAN's search was repeated with twice the effort and another seed. Of their 50 lowest barriers, 37 stayed within 0.05 eV. The rest moved by a median of 24%, and three several-fold, mostly as the defect began in another form. At the full cutoff and with opposite finite differences, 12 hops' r²SCAN prefactors moved by 0.08 of a decade (root mean square; 20%), but the harmonic approximation itself wasn't tested. Converged again in cells eight times as large, in r²SCAN at the lower cutoff, 61 barriers moved by 0.10 eV (root mean square; 12% of their mean), and most where the defect rearranges the film widely. Nine more had saddles whose filled level lay over r²SCAN's conduction edge or within 0.3 eV of it, and at least four of those ionised. Even with their electrons kept at the defect, the nine fell by 25% on average (17% in HSE06 at those structures), and two by over 75%. At the same structures, 31 r²SCAN barriers differed in VASP by 0.05 eV (root mean square; 6%). Against the RPA at the same structures, 36 barriers of defects with H were on average 12% lower in r²SCAN, and 7 to 8% in HSE06 and DD-PBE0, while HISS's scattered by 12%. For 24 of bare vacancies, the root mean square difference was 5% in HSE06 and DD-PBE0, 10% in r²SCAN and 14% in HISS.", "lab_check": "We found no measured barrier or rate that is known to be this defect's, so these values are unchecked. Models of films' anneals and transistors' drift that were built on like calculations have missed their tests against measurements.", "cell": {"atoms": "In54 Ga18 O108", "side_Å": 13.27, "film's_density_g/cm³": 6.51}, "site": "cell 1, site 87 (In3Ga), an O that was chosen at random, apart from its cell's others", "charges": [{"charge": "+1", "start": {"vacant_O_site_in_the_perfect_film": {"its_metals_(and_how_many_O_each_has)": "Ga at 1.85 Å (4 O), In at 2.21 Å (6 O), In at 2.24 Å (6 O), In at 2.35 Å (6 O)", "Bader_charge_e": -1.31, "electron's_potential_energy_over_the_mean_at_O_eV": -0.38}, "hydrogen_is": "H on metal", "hydrogen": [{"nearest_O_Å": 2.667, "its_metals": "Ga at 1.59 Å (3 O)", "Bader_charge_e": -0.43}]}, "search": "36 relaxations at neighbouring places, 31 NEBs and 40 saddles", "hops": [{"hop": "from H on metal to a hydroxyl", "saddles_on_the_way": 1, "H_moves_Å": [2.02], "film's_change": {"furthest_move": "O by 1.04 Å", "move_over_0.5_Å": "2 O", "bonds_broken": "2 In–O", "bonds_made": "1 In–O"}, "saddle": {"its_unstable_mode_moves_most": "H", "hydrogen": [{"nearest_O_Å": 1.407, "next_O_Å": 3.02, "between_those_O_Å": 4.04, "nearest_O's_metals": "In at 2.19 Å (5 O), In at 2.26 Å (6 O), In at 2.35 Å (5 O)", "its_metals": "Ga at 1.83 Å (3 O)", "Bader_charge_e": 0.05}], "atoms_within_3.5_Å_of_the_moving_H_xyz": "H 0.00 0.00 0.00; O 0.77 0.11 1.17; Ga -1.27 0.23 -1.30; In 0.44 -2.03 1.48; In -0.04 2.18 1.58; O -2.85 0.87 -0.45; O 2.48 -0.12 -1.73; O -0.98 1.60 -2.56; O -1.80 1.28 2.35; O -1.28 -1.40 2.61; In -3.08 -0.18 1.36; O 1.85 2.76 0.66; O 2.14 -2.62 0.28; O -1.80 -1.04 -2.72", "imaginary_wavenumber_cm⁻¹": 1294}, "end": {"hydrogen_is": "a hydroxyl", "hydrogen": [{"nearest_O_Å": 0.979, "next_O_Å": 2.12, "between_those_O_Å": 3.09, "nearest_O's_metals": "In at 2.16 Å (5 O), In at 2.41 Å (6 O), In at 2.53 Å (6 O)", "Bader_charge_e": 0.59}], "trapped_electrons": {"of_the_highest_filled_level": "Ga with 3 O has 23% (and gains 0.74 e), In with 5 O has 12% (and gains 0.41 e)", "closest_of_those_metals": "Ga–In at 2.72 Å, against 3.14 in the perfect film"}}, "end_over_the_start_eV": {"r²SCAN": -0.39, "HSE06": -0.43, "DD-PBE0": -0.42, "HISS": -0.27, "HSE06, relaxed": -0.46}, "barrier_eV": {"r²SCAN": 0.85, "HSE06": 0.99, "DD-PBE0": 1.02, "HISS": 1.31, "HSE06, relaxed": 0.99}, "barrier's_range_across_methods": {"eV": 0.47, "percent_of_their_mean": 45}, "zero-point_change_eV": -0.12, "rates": {"100 °C": {"prefactor_THz": 2000.0, "log10_of_the_rate_per_second": {"r²SCAN": 3.9, "HSE06": 1.9, "DD-PBE0": 1.6, "HISS": -2.4, "HSE06, relaxed": 1.9}, "range_in_decades": 6.3, "H's_rate_over_D's": 4.5}, "250 °C": {"prefactor_THz": 450.0, "log10_of_the_rate_per_second": {"r²SCAN": 6.5, "HSE06": 5.1, "DD-PBE0": 4.9, "HISS": 2.0, "HSE06, relaxed": 5.1}, "range_in_decades": 4.5, "H's_rate_over_D's": 2.4}, "400 °C": {"prefactor_THz": 260.0, "log10_of_the_rate_per_second": {"r²SCAN": 8.1, "HSE06": 7.0, "DD-PBE0": 6.8, "HISS": 4.6, "HSE06, relaxed": 7.0}, "range_in_decades": 3.5, "H's_rate_over_D's": 1.9}}}, {"hop": "from H on metal to a hydroxyl", "saddles_on_the_way": 1, "H_moves_Å": [2.37], "film's_change": {"furthest_move": "O by 1.07 Å", "move_over_0.5_Å": "4 O", "bonds_broken": "3 In–O"}, "saddle": {"its_unstable_mode_moves_most": "H", "hydrogen": [{"nearest_O_Å": 1.488, "its_metals": "Ga at 1.76 Å (3 O)", "Bader_charge_e": 0.05}], "atoms_within_3.5_Å_of_the_moving_H_xyz": "H 0.00 0.00 0.00; O 1.44 0.08 -0.37; Ga -1.72 0.30 -0.22; Ga 1.58 0.61 -2.15; O -1.56 1.73 -1.51; O 0.35 0.08 2.85; O 0.21 -0.37 -2.88; In 0.25 -2.19 -1.96; O -2.48 -0.96 -1.56; In 2.64 1.40 0.82; O -3.23 0.84 0.79; O 1.58 -2.63 1.54; O -0.55 -3.36 -0.51; In -0.05 -2.01 2.81", "imaginary_wavenumber_cm⁻¹": 1137}, "end": {"hydrogen_is": "a hydroxyl", "hydrogen": [{"nearest_O_Å": 0.982, "next_O_Å": 2.0, "between_those_O_Å": 2.92, "nearest_O's_metals": "Ga at 1.90 Å (4 O), In at 2.16 Å (6 O)", "Bader_charge_e": 0.61}], "trapped_electrons": {"of_the_highest_filled_level": "Ga with 3 O has 22% (and gains 0.74 e), In with 4 O has 11% (and gains 0.42 e)", "closest_of_those_metals": "Ga–In at 2.69 Å, against 3.14 in the perfect film"}}, "end_over_the_start_eV": {"r²SCAN": -0.48, "HSE06": -0.6, "DD-PBE0": -0.59, "HISS": -0.51, "HSE06, relaxed": -0.62}, "barrier_eV": {"r²SCAN": 0.89, "HSE06": 0.98, "DD-PBE0": 1.0, "HISS": 1.2, "HSE06, relaxed": 0.99}, "barrier's_range_across_methods": {"eV": 0.31, "percent_of_their_mean": 31}, "zero-point_change_eV": -0.09, "rates": {"100 °C": {"prefactor_THz": 430.0, "log10_of_the_rate_per_second": {"r²SCAN": 2.6, "HSE06": 1.4, "DD-PBE0": 1.2, "HISS": -1.6, "HSE06, relaxed": 1.3}, "range_in_decades": 4.2, "H's_rate_over_D's": 3.3}, "250 °C": {"prefactor_THz": 160.0, "log10_of_the_rate_per_second": {"r²SCAN": 5.6, "HSE06": 4.7, "DD-PBE0": 4.6, "HISS": 2.6, "HSE06, relaxed": 4.7}, "range_in_decades": 3.0, "H's_rate_over_D's": 2.1}, "400 °C": {"prefactor_THz": 100.0, "log10_of_the_rate_per_second": {"r²SCAN": 7.3, "HSE06": 6.7, "DD-PBE0": 6.5, "HISS": 5.0, "HSE06, relaxed": 6.6}, "range_in_decades": 2.3, "H's_rate_over_D's": 1.8}}}, {"hop": "H moves among the metals", "saddles_on_the_way": 1, "H_moves_Å": [3.1], "film's_change": {"furthest_move": "Ga by 1.21 Å", "move_over_0.5_Å": "1 Ga and 5 O", "bonds_broken": "2 In–O", "bonds_made": "1 In–O and 3 Ga–O"}, "saddle": {"its_unstable_mode_moves_most": "Ga", "hydrogen": [{"nearest_O_Å": 2.734, "its_metals": "In at 1.86 Å (5 O)", "Bader_charge_e": -0.45}], "atoms_within_3.5_Å_of_the_moving_H_xyz": "H 0.00 0.00 0.00; In 1.66 -0.22 0.79; Ga -2.38 -0.62 -0.77; O -1.72 0.38 -2.09; O 1.90 -2.00 -0.61; O 0.40 -1.11 2.57; Ga 1.85 -0.65 -2.10; O 1.27 1.53 2.11; O -1.36 2.43 1.47; O 2.95 0.57 -0.94; In -0.61 0.96 2.98; O 1.25 0.95 -2.87; O -3.25 -0.27 0.77; O 0.53 -1.70 -2.87", "imaginary_wavenumber_cm⁻¹": 114}, "end": {"hydrogen_is": "H on metal", "hydrogen": [{"nearest_O_Å": 2.718, "its_metals": "In at 1.77 Å (4 O)", "Bader_charge_e": -0.39}]}, "end_over_the_start_eV": {"r²SCAN": 1.15, "HSE06": 0.96, "DD-PBE0": 0.96, "HISS": 0.89, "HSE06, relaxed": 0.94}, "barrier_eV": {"r²SCAN": 1.91, "HSE06": 1.96, "DD-PBE0": 1.98, "HISS": 2.15, "HSE06, relaxed": 1.97}, "barrier's_range_across_methods": {"eV": 0.24, "percent_of_their_mean": 12}, "zero-point_change_eV": -0.07, "rates": {"100 °C": {"prefactor_THz": 310.0, "log10_of_the_rate_per_second": {"r²SCAN": -11.3, "HSE06": -12.0, "DD-PBE0": -12.2, "HISS": -14.6, "HSE06, relaxed": -12.1}, "range_in_decades": 3.3, "H's_rate_over_D's": 1.4}, "250 °C": {"prefactor_THz": 220.0, "log10_of_the_rate_per_second": {"r²SCAN": -4.1, "HSE06": -4.6, "DD-PBE0": -4.7, "HISS": -6.4, "HSE06, relaxed": -4.7}, "range_in_decades": 2.3, "H's_rate_over_D's": 1.2}, "400 °C": {"prefactor_THz": 180.0, "log10_of_the_rate_per_second": {"r²SCAN": -0.1, "HSE06": -0.5, "DD-PBE0": -0.5, "HISS": -1.9, "HSE06, relaxed": -0.5}, "range_in_decades": 1.8, "H's_rate_over_D's": 1.2}}}]}], "note_on_the_runs": "A run of rough relaxations has up to four, with the time of all and the steps of the longest.", "run_times": ["rough r²SCAN relaxations of a search, in our DFT code, 9 runs (180 atoms): 495 to 675 s each on 8 vCPUs (AMD EPYC).", "rough r²SCAN bands, with their saddles and descents, in our DFT code, 31 runs (180 atoms): 144 to 2,767 s each on 8 vCPUs (AMD EPYC).", "r²SCAN saddle search and single point, in our DFT code, 3 runs (180 atoms): 221 to 307 s each on 8 vCPUs (AMD EPYC).", "single points in HSE06, DD-PBE0, HISS, with the search for lower states, in our DFT code, 6 runs (180 atoms): 39 to 61 s each on one H200.", "HSE06 saddle search and single point, in our DFT code, 3 runs (180 atoms): 33 to 39 s each on one H200.", "r²SCAN relaxation and single point, in our DFT code, 3 runs (180 atoms): 195 to 311 s each on 8 vCPUs (AMD EPYC).", "HSE06 relaxation and single point, in our DFT code, 3 runs (180 atoms): 21 to 42 s each on one H200.", "the whole cell's rough r²SCAN force constants, by finite differences, in our DFT code, 4 runs (180 atoms): 175 to 258 s each on one H200."]}